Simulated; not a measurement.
{"formula": "Y2Se2S", "space_group": "Cmcm", "property": "elastic stiffness", "method": {"name": "r²SCAN, from the stresses under strains of about 1% with the atoms relaxed, at 0 K", "program": "dft", "known_error": "In our tests of r²SCAN on semiconductors and insulators without moments, the bulk modulus was typically 6% from the measured one (167 crystals), and the shear modulus 4%, mostly too high (57)."}, "notes": ["The constants are the independent ones, in Voigt's notation, with x along a and y in the plane of a and b.", "The first three moduli are a polycrystal's, as Hill's means of Reuss's and Voigt's bounds, and they give the sound speeds and the Debye temperature. The hydrostatic bulk modulus is a single crystal's, in the limit of zero pressure. The minimum conductivity is Cahill's estimate of what vibrations alone would carry in the same solid fully disordered, at high temperature, and isn't the crystal's.", "An elastically stable crystal can still have unstable vibrations."], "values": {"bulk_modulus_GPa": 74.2, "shear_modulus_GPa": 34.6, "young_modulus_GPa": 89.9, "poisson_ratio": 0.3, "elastically_stable": true, "elastic_constants_GPa": {"C11": 139, "C12": 42.8, "C13": 45.3, "C22": 122, "C23": 55.1, "C33": 121, "C44": 28.3, "C55": 22.5, "C66": 50.7}, "density_g_per_cm3": 4.94, "hydrostatic_bulk_modulus_GPa": 74.2, "bulk_modulus_bounds_GPa": [74.2, 74.2], "shear_modulus_bounds_GPa": [33.0, 36.2], "universal_anisotropy_index": 0.48, "bulk_over_shear_modulus": 2.14, "young_moduli_along_x_y_z_GPa": [117, 93.0, 90.7], "linear_compressibilities_along_x_y_z_per_TPa": [4.3, 4.63, 4.55], "longitudinal_sound_speed_km_per_s": 4.94, "transverse_sound_speed_km_per_s": 2.65, "mean_sound_speed_km_per_s": 2.96, "debye_temperature_K": 302, "minimum_lattice_thermal_conductivity_W_per_m_K": 0.67}, "structure": {"cell": {"a": 3.969, "b": 13.076, "c": 9.535}, "sites": [["Y", "4a", 0, 0, 0], ["Y", "4c", 0, 0.2622, 0.25], ["Se", "8f", 0, 0.3521, 0.5669], ["S", "4c", 0, 0.9044, 0.25]], "relaxed_in": "r²SCAN", "starting_structure": "a guess, made by putting other elements into another crystal's structure, and relaxing or resizing it with learned potentials"}, "ground_state": {"method": "r²SCAN", "program": "dft", "energy_above_hull_meV_per_atom": 13, "magnetic_order": "none"}, "notes_on_the_results": {"notes": ["The remaining notes are on the crystal's structure and ground state.", "At its size, the gap in r²SCAN is typically 20 to 40% too narrow, by our tests, and can be under half the real one."]}, "run_times": {"this_property": ["r²SCAN relaxation in a fixed cell for the elastic constants, 7 runs (10 atoms, 288 k-points): from 16 s (3 steps) to 37 s (5 steps) on 16 vCPUs (AMD EPYC), summing to 3.2 min."]}}